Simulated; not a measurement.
{"formula": "Y3BiO3", "space_group": "C2/m", "property": "phonon spectrum", "method": {"name": "harmonic phonons by finite displacements in r²SCAN", "program": "The DFT code for the forces and phonopy 4.13 for the interpolation, with our own scripts for the force constants and sums", "known_error": "In our tests of r²SCAN on insulators without moments, the highest optical frequency at Γ, without any longitudinal shift, was typically 1.3% from the measured one (91 crystals) and the entropy at 298 K 1.2% (62), with nine in ten within about 6 and 4%, but one soft polar mode was 30% too low."}, "notes": ["The force constants are from frozen waves at 6 distinct wavevectors, on a superlattice that is at least 7 Å across.", "The LO–TO splitting is from Born charges and ε∞ found by perturbation theory with r²SCAN.", "The optical frequencies at Γ are without the shift of the longitudinal modes.", "On a superlattice under 10 Å across the displacements may be off by 5% or more, since it has few of the long waves on which they rest.", "The sums over the modes are given whether or not the crystal survives to each temperature, and leave out anharmonicity and thermal expansion.", "An instability between the calculated wavevectors could be missed, as could a weak one to a uniform strain.", "The Debye temperature is that of a Debye spectrum with the same mean frequency, and can lie far from the usual one, which rests on the sound waves.", "The dispersion's lines are in the reciprocal axes of the conventional cell, and run from Γ up to the wave that doubles the primitive cell. A point with * is interpolated, which is least sure for the lowest branches, and can make a real mode imaginary. At ζ = 0 the longitudinal modes have their shift for that direction. On a superlattice under 10 Å across, a low mode with * can be off by half or more, as one was in our test of HfVGe.", "Wavevectors q are in the reciprocal axes of the conventional cell.", "The vibrations are calculated without spin–orbit coupling, which can shift them with such heavy atoms."], "caution": "The crystal's structure or ground state is in some doubt; see the notes after the results.", "values": {"has_imaginary_modes": false, "highest_frequency_cm-1": 578, "optical_frequencies_at_gamma_cm-1": [58, 61, 83, 89, 95, 99, 100, 101, 102, 110, 120, 136, 140, 140, 147, 156, 160, 163, 193, 193, 221, 245, 273, 289, 329, 355, 366, 375, 384, 385, 390, 402, 405, 407, 459, 463, 472, 517, 529], "highest_longitudinal_frequency_at_gamma_cm-1": 576, "frequencies_at_zone_boundary_cm-1": {"q = (0, 0, 1/2)": [36, 38, 42, 46, 66, 73, 84, 90, 90, 95, 113, 113, 119, 123, 124, 133, 147, 157, 158, 159, 177, 194, 200, 219, 254, 280, 282, 328, 358, 367, 369, 385, 388, 400, 405, 407, 459, 460, 462, 516, 518, 538], "q = (1, 0, 0)": [52, 57, 68, 69, 71, 72, 76, 84, 96, 99, 101, 109, 120, 126, 131, 133, 142, 150, 159, 160, 162, 173, 196, 236, 248, 258, 293, 342, 360, 373, 377, 381, 390, 395, 405, 417, 439, 451, 459, 498, 535, 559], "q = (1/2, 1/2, 0)": [56, 75, 77, 78, 81, 82, 85, 95, 104, 110, 125, 128, 133, 143, 148, 154, 157, 164, 188, 219, 222, 224, 247, 251, 252, 255, 256, 272, 350, 354, 374, 375, 382, 390, 398, 400, 451, 470, 476, 482, 524, 535], "q = (1/2, 1/2, 1/2)": [57, 74, 78, 78, 82, 82, 89, 92, 107, 112, 124, 128, 138, 144, 145, 150, 161, 170, 190, 211, 214, 230, 241, 250, 251, 252, 264, 272, 350, 354, 373, 375, 389, 390, 395, 402, 453, 469, 478, 478, 522, 538], "q = (1, 0, 1/2)": [58, 62, 64, 69, 70, 71, 78, 85, 96, 98, 109, 111, 115, 118, 124, 140, 143, 150, 156, 157, 162, 170, 214, 226, 248, 260, 298, 339, 361, 372, 377, 385, 389, 393, 407, 407, 436, 459, 468, 491, 536, 578]}, "dispersion_cm-1": {"(ζ, 0, 0)": {"ζ = 0": [0, 0, 0, 58, 61, 83, 89, 96, 99, 101, 102, 107, 110, 120, 136, 140, 144, 147, 156, 162, 163, 193, 201, 221, 257, 289, 294, 329, 355, 366, 375, 384, 385, 393, 405, 407, 452, 459, 472, 491, 529, 568], "ζ = 1/2*": [34, 40, 57, 60, 67, 75, 84, 87, 92, 99, 109, 115, 115, 119, 131, 134, 143, 148, 151, 157, 175, 184, 201, 224, 252, 270, 293, 337, 358, 371, 374, 383, 390, 391, 407, 409, 455, 457, 460, 491, 531, 564], "ζ = 1": [52, 57, 68, 69, 71, 72, 76, 84, 96, 99, 101, 109, 120, 126, 131, 133, 142, 150, 159, 160, 162, 173, 196, 236, 248, 258, 293, 342, 360, 373, 377, 381, 390, 395, 405, 417, 439, 451, 459, 498, 535, 559]}, "(0, ζ, 0)": {"ζ = 0": [0, 0, 0, 58, 61, 83, 95, 99, 100, 101, 102, 107, 110, 120, 136, 140, 140, 147, 156, 160, 163, 193, 193, 221, 245, 273, 289, 329, 366, 373, 384, 385, 390, 402, 405, 407, 456, 459, 463, 472, 517, 529], "ζ = 1/2*": [57, 71, 75, 79, 82, 83, 88, 94, 100, 113, 122, 129, 139, 144, 144, 152, 160, 164, 188, 220, 222, 233, 235, 245, 252, 255, 262, 272, 345, 356, 374, 375, 379, 395, 396, 403, 459, 465, 474, 480, 529, 531], "ζ = 1": [52, 57, 68, 69, 71, 72, 76, 84, 96, 99, 101, 109, 120, 126, 131, 133, 142, 150, 159, 160, 162, 173, 196, 236, 248, 258, 293, 342, 360, 373, 377, 381, 390, 395, 405, 417, 439, 451, 459, 498, 535, 559]}, "(0, 0, ζ)": {"ζ = 0": [0, 0, 0, 58, 61, 83, 89, 98, 99, 100, 101, 110, 112, 120, 136, 140, 147, 155, 156, 163, 168, 193, 208, 221, 245, 279, 289, 329, 355, 366, 375, 384, 385, 402, 405, 407, 457, 459, 472, 499, 529, 536], "ζ = 1/4*": [21, 21, 36, 56, 57, 79, 89, 93, 94, 97, 105, 114, 117, 121, 130, 137, 147, 155, 156, 161, 174, 193, 204, 219, 250, 279, 286, 329, 356, 366, 372, 385, 387, 401, 405, 407, 458, 459, 467, 505, 526, 537], "ζ = 1/2": [36, 38, 42, 46, 66, 73, 84, 90, 90, 95, 113, 113, 119, 123, 124, 133, 147, 157, 158, 159, 177, 194, 200, 219, 254, 280, 282, 328, 358, 367, 369, 385, 388, 400, 405, 407, 459, 460, 462, 516, 518, 538]}}, "density_of_states": {"bin_width_cm-1": 40, "percent_of_modes": [1, 11, 15, 14, 8, 7, 8, 2, 3, 13, 4, 7, 3, 4, 0]}, "mean_frequency_cm-1": 242, "mean_frequency_by_element_cm-1": {"Y": 166, "Bi": 81, "O": 372}, "debye_temperature_of_the_mean_frequency_K": 464, "widest_gap_cm-1": 0, "zero_point_energy_meV_per_atom": 45.0, "vibrational_free_energy_meV_per_atom": {"50 K": 45, "100 K": 41, "200 K": 26, "298 K": 1, "600 K": -115, "1000 K": -326}, "vibrational_entropy_J_per_K_mol_atoms": {"50 K": 3.0, "100 K": 9.2, "200 K": 20.1, "298 K": 28.2, "600 K": 44.3, "1000 K": 56.8}, "isochoric_heat_capacity_J_per_K_mol_atoms": {"50 K": 5.9, "100 K": 12.2, "200 K": 18.9, "298 K": 21.7, "600 K": 24.0, "1000 K": 24.6}, "isochoric_specific_heat_at_298_K_J_per_g_K": 0.29, "mean_on_site_force_constant_N_per_m": {"Y": 175, "Bi": 92, "O": 143}, "rms_displacement_along_one_axis_at_298_K_Å": {"Y": 0.078, "Bi": 0.084, "O": 0.09}, "rms_displacement_along_one_axis_at_0_K_Å": {"Y": 0.038, "Bi": 0.033, "O": 0.059}, "rms_displacement_by_axis_at_298_K_Å": {"Y": {"a": 0.079, "b": 0.071, "c": 0.085}, "Bi": {"a": 0.081, "b": 0.081, "c": 0.085}, "O": {"a": 0.088, "b": 0.079, "c": 0.102}}}, "structure": {"cell": {"a": 13.114, "b": 3.897, "c": 11.737, "beta": 118.43}, "sites": [["Y", "4i", 0.1221, 0, 0.4403], ["Y", "4i", 0.1291, 0, 0.9038], ["Y", "4i", 0.3459, 0, 0.795], ["Bi", "4i", 0.3815, 0, 0.3197], ["O", "4i", 0.0623, 0, 0.1911], ["O", "4i", 0.3108, 0, 0.5922], ["O", "4i", 0.3374, 0, 0.9857]], "relaxed_in": "r²SCAN", "starting_structure": "a guess, made by putting other elements into another crystal's structure, and relaxing or resizing it with learned potentials"}, "ground_state": {"method": "r²SCAN", "program": "dft", "energy_above_hull_meV_per_atom": 36, "magnetic_order": "none"}, "notes_on_the_results": {"notes": ["The zone's boundary is listed only where a wave doubles the cell. The softest mode there has 58% of its kinetic energy on Bi and 36% on Y, and moves the atoms mostly along b.", "The spectrum has no gap wider than 6 cm⁻¹.", "The remaining notes are on the crystal's structure and ground state.", "In r²SCAN, a gap as narrow as this crystal's is often half the real one, or less."]}, "run_times": {"this_property": ["r²SCAN single point, 118 runs: from 21 s (14 atoms, 216 k-points) to 2.2 min (28 atoms, 108 k-points) on 16 vCPUs (AMD EPYC), summing to 1.7 h.", "r²SCAN DFPT permittivity and Born charges with their ground state (14 atoms, 108 k-points, 192-point k-mesh for the density and further k-points of its own for the field's response): 2.8 min on 16 vCPUs (AMD EPYC).", "phonopy, phonon spectrum and thermal properties from given force constants (14 atoms): 13 s on 4 vCPUs (Intel Xeon).", "phonopy, phonon density of states from given force constants (14 atoms): 5 s on 4 vCPUs (Intel Xeon).", "phonopy, phonon dispersion from given force constants (14 atoms): 2 s on 4 vCPUs (Intel Xeon).", "Together these used 28 vCPU-hours."]}}